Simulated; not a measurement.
{"material": "P3₂21 SiO₂(01-11) on Fm-3m Mg₂Sn(110)", "family": "junctions of semiconductors and insulators", "design": {"substrate": "Mg2Sn", "film": "SiO2", "fit": 1}, "method": "One abrupt interface between two stoichiometric slabs in vacuum, at 0 K, with the film strained to the substrate. Indices are on the axes of each space group's standard setting. Each crystal was relaxed beforehand in r²SCAN+rVV10 in VASP. The learned potential PET-MAD ranked its faces and endings, and with D3 chose the arrangement, and but for magnetic metals and some other magnets set the film's thinning and inner displacements and each slab's far face, which DFT holds as they are. r²SCAN+rVV10 in our DFT code (PAW, 480 eV, dipole correction) relaxed up to 6 Å on each side of the interface, and the same atoms of each slab alone, for up to three pairs of endings. The values are those of the pair with the highest work of separation less the cost of its two cuts, which is the potential's less what the bare slabs gain in DFT. Band edges are those of the unstrained bulk crystals in HSE06, plus any spin–orbit shift from r²SCAN in VASP, lined up by the atoms' potentials in each slab's middle, and followed to the interface along any field there.", "check_against_measurements": {"summary": "The valence offsets were compared with published measurements on 103 pairs, whatever face was measured, and the conduction offsets on 40, many of them derived from measured gaps. They were 0.91 and 0.93 eV off (root mean square). Half of the valence offsets were within 0.38 eV, but 19 missed by over 1 eV, and the worst by 3.9 eV. Sorted afterwards, those with a face that is said to be made neutral by a partly filled plane, or with a warning of a field, did no better than predicting no change, and those with a gap of over 6 eV were about 1.2 eV off. The work and the dipole are unchecked. About a fifth of the library was added after this comparison: most of its magnets, ordered alloys and semimetals, every crystal of over 24 atoms, and those with Pr, Nd or a noble gas.", "properties": {"valence offset": {"bar": "missed, with a mean error in a change of 0.92 eV, against a bar of 0.35 and 1.76 for predicting no change", "least_change_taken_as_resolved": "0.95 eV"}, "conduction offset": {"bar": "missed, with a mean error in a change of 0.70 eV, against a bar of 0.35 and 1.42 for predicting no change", "least_change_taken_as_resolved": "0.95 eV"}}}, "known_limit": "Our DFT code often warns that a k-mesh, which is shifted off Γ, lacks the crystal's symmetry. For 107 bulk crystals with that warning, the HSE06 gaps were within 0.1 eV of VASP's. Its effect on the slabs is untested.", "warnings": ["Nothing tests how far the two crystals would react in time, or whether this interface could be grown. Other faces, endings or oxygen contents can give very different values."], "caution": "Some of these results are doubtful; see the notes after them.", "substrate": {"formula": "Mg2Sn", "space_group": "Fm-3m", "lattice_lengths_A": [6.737, 6.737, 6.737], "face": "(110)", "cells_in_the_ending": 1, "outer_planes_before_relaxing": "Mg₂Sn, Mg₂Sn at 2.4 Å", "on_the_relaxed_bare_face": "each element's outermost atom lies at a depth of 0.0 Å for Sn and 0.3 Å for Mg", "hse06_gap_eV": 0.04, "r2scan_rvv10_gap_without_spin_orbit_coupling_eV": 0.2, "spin_orbit_coupling_included": true, "bare_ionisation_energy_eV": 3.9, "bare_electron_affinity_eV": 3.86}, "film": {"formula": "SiO2", "space_group": "P3_221", "lattice_lengths_A": [4.874, 4.874, 5.383], "face": "(01-11)", "cells_in_the_ending": 1, "outer_planes_before_relaxing": "O, SiO at 0.9 Å, SiO₂ at 1.3 Å, SiO at 1.7 Å", "on_the_relaxed_bare_face": "each element's outermost atom lies at a depth of 0.0 Å for O and 0.9 Å for Si", "note": "The lattice lengths are the unstrained crystal's, and the bare levels the strained film's.", "hse06_gap_eV": 7.86, "r2scan_rvv10_gap_without_spin_orbit_coupling_eV": 6.59, "spin_orbit_coupling_included": false, "bare_ionisation_energy_eV": 9.28, "bare_electron_affinity_eV": 1.42}, "fit": "2 cells of SiO₂(01-11) on 2 of Mg₂Sn(110), with [2-1-10] along [1-10], in 64.2 Å² and 168 atoms; the film is strained by −1.5% and −2.3% in the plane and +0.8% along its normal", "values": {"valence_offset_eV": -5.54, "conduction_offset_eV": 2.28, "work_of_separation_J_per_m2": 1.45, "shortest_distance_across_A": 1.97, "interface_dipole_eV": -0.17, "alignment": "straddling (type I), with the lower conduction edge in Mg₂Sn and the higher valence edge in Mg₂Sn"}, "standard_errors": {}, "definitions": {"valence_offset_eV": "The film's valence edge less the substrate's.", "conduction_offset_eV": "The film's conduction edge less the substrate's.", "work_of_separation_J_per_m2": "The energy to part the interface into two relaxed slabs, with the film still strained.", "shortest_distance_across_A": "The shortest distance between an atom of the substrate and one of the film.", "interface_dipole_eV": "How far joining raises the film's levels against the substrate's, from where a common vacuum level puts them."}, "search": ["the learned potential PET-MAD, with D3's dispersion, relaxed 32 placings, and has a work of separation of 1.68 J/m² for this one", "Mg₂Sn ends, before relaxing and in one cell of its face, in Mg₂Sn, Mg₂Sn at 2.4 Å", "SiO₂ ends, before relaxing and in one cell of its face, in O, SiO at 0.9 Å, SiO₂ at 1.3 Å, SiO at 1.7 Å", "SiO₂ is chiral, and the search may have laid it in either hand"], "other_endings": [], "bonding": "shortest distance across 1.97 Å (O–Mg, the film's atom first); contacts within 1.17 times their covalent radii and 0.7 Å of both atoms' shortest: O–Mg 9.3 per nm² at 1.97–2.30 Å, Si–Sn 3.1 per nm² at 2.53–2.54 Å", "structure": {"cell_A": [[4.764, 0.0, 0.0], [0.0, 13.475, 0.0], [0.0, 0.0, 56.0]], "symbols": "Mg Mg Sn Mg Mg Sn Mg Mg Sn Mg Mg Sn Mg Mg Sn Mg Mg Sn Mg Mg Sn Mg Mg Sn Mg Mg Sn Mg Mg Sn Mg Mg Sn Mg Mg Sn Mg Mg Sn Mg Mg Sn Mg Mg Sn Mg Mg Sn Mg Mg Sn Mg Mg Sn Mg Mg Sn Mg Mg Sn O Si O O Si O O Si O O Si O O Si O O Si O O Si O O Si O O Si O O Si O O Si O O Si O O Si O O Si O O Si O O Si O O Si O O Si O O Si O O Si O O Si O O Si O O Si O O Si O O Si O O Si O O Si O O Si O O Si O O Si O O Si O O Si O O Si O O Si O O Si O O Si O", "substrate_atoms": 60, "positions_from_the_learned_potential_A": [[0.0, 4.91, 7.19], [0.0, 1.83, 7.19], [2.38, 3.37, 6.91], [2.38, 1.73, 9.38], [2.38, 5.0, 9.37], [4.76, 0.0, 9.4], [0.0, 5.05, 11.8], [0.0, 1.68, 11.8], [2.38, 3.37, 11.8], [2.38, 1.68, 14.18], [2.38, 5.05, 14.18], [0.0, 0.0, 14.18], [0.0, 5.05, 16.56], [0.0, 1.68, 16.56], [2.38, 3.37, 16.56], [2.38, 1.68, 18.95], [2.38, 5.05, 18.95], [0.0, 0.0, 18.95], [0.0, 5.05, 21.33], [0.0, 1.68, 21.33], [2.38, 3.37, 21.33], [2.38, 1.68, 23.71], [2.38, 5.05, 23.71], [0.0, 0.0, 23.71], [0.18, 5.02, 26.02], [0.02, 1.71, 26.09], [2.46, 3.35, 26.01], [2.45, 2.11, 28.76], [2.8, 5.18, 28.24], [4.28, 13.44, 28.28], [0.0, 11.65, 7.19], [0.0, 8.56, 7.19], [2.38, 10.11, 6.91], [2.38, 8.47, 9.38], [2.38, 11.74, 9.37], [4.76, 6.74, 9.4], [0.0, 11.79, 11.8], [0.0, 8.42, 11.8], [2.38, 10.11, 11.8], [2.38, 8.42, 14.18], [2.38, 11.79, 14.18], [0.0, 6.74, 14.18], [0.0, 11.79, 16.56], [0.0, 8.42, 16.56], [2.38, 10.11, 16.56], [2.38, 8.42, 18.95], [2.38, 11.79, 18.95], [0.0, 6.74, 18.95], [0.0, 11.79, 21.33], [0.0, 8.42, 21.33], [2.38, 10.11, 21.33], [2.38, 8.42, 23.71], [2.38, 11.79, 23.71], [0.0, 6.74, 23.71], [4.59, 11.74, 26.03], [4.74, 8.48, 26.09], [2.31, 10.08, 26.08], [2.42, 8.72, 29.07], [1.85, 11.76, 28.49], [0.37, 6.76, 28.3], [3.82, 10.58, 49.09], [3.68, 1.86, 47.57], [1.94, 12.46, 48.28], [4.61, 0.65, 47.97], [2.93, 11.15, 47.99], [2.17, 1.51, 47.44], [1.76, 10.06, 47.38], [1.29, 0.13, 47.41], [3.64, 11.55, 46.55], [1.16, 13.27, 45.84], [3.56, 11.15, 45.0], [4.13, 1.49, 44.96], [4.46, 9.83, 44.68], [0.27, 0.17, 44.55], [2.08, 10.82, 44.48], [4.07, 12.43, 44.15], [1.18, 9.54, 44.14], [1.23, 0.44, 43.29], [1.23, 9.28, 42.55], [1.18, 0.19, 41.7], [4.13, 10.79, 41.54], [2.07, 12.37, 41.32], [0.31, 9.51, 41.25], [4.45, 13.39, 41.17], [1.75, 1.5, 40.95], [3.57, 12.09, 40.8], [1.23, 9.74, 39.94], [3.61, 11.84, 39.2], [1.18, 9.5, 38.35], [1.75, 13.35, 38.19], [4.45, 1.46, 37.98], [2.69, 12.08, 37.9], [4.45, 9.22, 37.82], [1.75, 10.8, 37.61], [1.18, 1.18, 37.45], [3.61, 12.31, 36.6], [1.23, 0.93, 35.85], [3.56, 12.08, 35.0], [1.67, 9.21, 34.94], [4.42, 10.79, 34.57], [0.37, 1.16, 34.53], [2.07, 11.79, 34.42], [4.17, 13.37, 34.25], [1.16, 10.49, 34.11], [1.47, 1.34, 33.34], [1.22, 10.11, 32.51], [1.35, 1.0, 31.78], [4.3, 11.63, 31.25], [2.22, 13.2, 31.28], [0.47, 10.32, 31.1], [4.55, 0.77, 31.5], [4.14, 9.09, 30.85], [3.77, 13.06, 30.73], [1.49, 10.35, 29.85], [1.44, 3.84, 49.09], [1.3, 8.6, 47.57], [4.33, 5.72, 48.28], [2.23, 7.38, 47.97], [0.54, 4.41, 47.99], [4.56, 8.24, 47.44], [4.14, 3.32, 47.38], [3.68, 6.86, 47.41], [1.26, 4.81, 46.55], [3.54, 6.53, 45.84], [1.18, 4.42, 45.0], [1.75, 8.23, 44.96], [2.08, 3.09, 44.68], [2.65, 6.91, 44.55], [4.46, 4.08, 44.48], [1.69, 5.69, 44.15], [3.56, 2.8, 44.14], [3.61, 7.18, 43.29], [3.61, 2.54, 42.55], [3.57, 6.93, 41.7], [1.75, 4.05, 41.54], [4.45, 5.63, 41.32], [2.69, 2.77, 41.25], [2.07, 6.65, 41.17], [4.13, 8.24, 40.95], [1.18, 5.35, 40.8], [3.61, 3.01, 39.94], [1.23, 5.1, 39.2], [3.57, 2.76, 38.35], [4.13, 6.62, 38.19], [2.07, 8.2, 37.98], [0.31, 5.34, 37.9], [2.07, 2.48, 37.82], [4.13, 4.07, 37.61], [3.57, 7.92, 37.45], [1.23, 5.57, 36.6], [3.61, 7.67, 35.85], [1.2, 5.32, 35.0], [4.2, 2.46, 34.64], [2.1, 4.05, 34.56], [2.62, 7.95, 34.63], [4.48, 5.06, 34.42], [1.75, 6.65, 34.26], [3.59, 3.79, 33.99], [3.47, 8.33, 33.3], [3.58, 3.61, 32.37], [3.55, 7.88, 31.78], [1.6, 4.95, 31.33], [4.49, 6.59, 31.68], [2.62, 3.72, 31.08], [2.13, 7.56, 31.01], [1.83, 2.27, 30.87], [1.01, 6.33, 30.72], [3.2, 3.81, 29.59]], "relaxed_positions_A": [[0.0, 4.91, 7.19], [0.0, 1.83, 7.19], [2.38, 3.37, 6.91], [2.38, 1.73, 9.38], [2.38, 5.0, 9.37], [4.76, 0.0, 9.4], [0.0, 5.05, 11.8], [0.0, 1.68, 11.8], [2.38, 3.37, 11.8], [2.38, 1.68, 14.18], [2.38, 5.05, 14.18], [0.0, 0.0, 14.18], [0.0, 5.05, 16.56], [0.0, 1.68, 16.56], [2.38, 3.37, 16.56], [2.38, 1.68, 18.95], [2.38, 5.05, 18.95], [0.0, 0.0, 18.95], [0.0, 5.05, 21.33], [0.0, 1.68, 21.33], [2.38, 3.37, 21.33], [2.38, 1.68, 23.71], [2.38, 5.05, 23.71], [0.0, 0.0, 23.71], [0.13, 5.01, 26.02], [-0.01, 1.73, 26.05], [2.41, 3.34, 26.03], [2.4, 2.07, 28.7], [2.74, 5.16, 28.23], [4.44, 13.52, 28.32], [0.0, 11.65, 7.19], [0.0, 8.56, 7.19], [2.38, 10.11, 6.91], [2.38, 8.47, 9.38], [2.38, 11.74, 9.37], [4.76, 6.74, 9.4], [0.0, 11.79, 11.8], [0.0, 8.42, 11.8], [2.38, 10.11, 11.8], [2.38, 8.42, 14.18], [2.38, 11.79, 14.18], [0.0, 6.74, 14.18], [0.0, 11.79, 16.56], [0.0, 8.42, 16.56], [2.38, 10.11, 16.56], [2.38, 8.42, 18.95], [2.38, 11.79, 18.95], [0.0, 6.74, 18.95], [0.0, 11.79, 21.33], [0.0, 8.42, 21.33], [2.38, 10.11, 21.33], [2.38, 8.42, 23.71], [2.38, 11.79, 23.71], [0.0, 6.74, 23.71], [4.64, 11.75, 26.05], [4.77, 8.5, 26.08], [2.35, 10.08, 26.15], [2.39, 8.7, 29.01], [1.93, 11.78, 28.49], [0.27, 6.77, 28.31], [3.82, 10.57, 49.09], [3.68, 1.85, 47.57], [1.94, 12.45, 48.28], [4.61, 0.63, 47.97], [2.92, 11.14, 47.99], [2.17, 1.49, 47.44], [1.76, 10.04, 47.38], [1.29, 0.11, 47.41], [3.64, 11.54, 46.55], [1.16, 13.26, 45.84], [3.56, 11.14, 45.0], [4.13, 1.48, 44.96], [4.46, 9.82, 44.68], [0.27, 0.16, 44.55], [2.08, 10.81, 44.48], [4.06, 12.42, 44.15], [1.18, 9.53, 44.14], [1.23, 0.43, 43.29], [1.23, 9.26, 42.55], [1.18, 0.18, 41.7], [4.13, 10.78, 41.54], [2.07, 12.36, 41.32], [0.31, 9.5, 41.25], [4.45, 13.38, 41.17], [1.74, 1.49, 40.95], [3.56, 12.08, 40.8], [1.23, 9.73, 39.94], [3.61, 11.83, 39.2], [1.18, 9.48, 38.35], [1.75, 13.34, 38.19], [4.45, 1.45, 37.98], [2.69, 12.06, 37.9], [4.45, 9.21, 37.82], [1.74, 10.79, 37.61], [1.18, 1.17, 37.45], [3.61, 12.3, 36.59], [1.23, 0.92, 35.85], [3.55, 12.06, 34.99], [1.67, 9.19, 34.95], [4.42, 10.76, 34.59], [0.38, 1.14, 34.51], [2.06, 11.78, 34.45], [4.17, 13.35, 34.26], [1.16, 10.47, 34.1], [1.5, 1.3, 33.35], [1.23, 10.11, 32.52], [1.35, 0.98, 31.78], [4.31, 11.62, 31.27], [2.22, 13.19, 31.25], [0.48, 10.33, 31.09], [4.54, 0.76, 31.56], [4.16, 9.1, 30.86], [3.79, 13.06, 30.72], [1.51, 10.35, 29.85], [1.44, 3.83, 49.09], [1.3, 8.59, 47.57], [4.32, 5.71, 48.28], [2.22, 7.37, 47.97], [0.54, 4.4, 47.99], [4.55, 8.23, 47.44], [4.14, 3.31, 47.38], [3.67, 6.85, 47.41], [1.26, 4.8, 46.55], [3.54, 6.52, 45.84], [1.18, 4.4, 45.0], [1.75, 8.22, 44.96], [2.07, 3.08, 44.68], [2.65, 6.9, 44.55], [4.46, 4.07, 44.48], [1.68, 5.68, 44.15], [3.56, 2.79, 44.14], [3.61, 7.17, 43.29], [3.61, 2.53, 42.55], [3.56, 6.92, 41.7], [1.75, 4.04, 41.54], [4.45, 5.62, 41.32], [2.69, 2.76, 41.25], [2.07, 6.64, 41.17], [4.13, 8.23, 40.95], [1.18, 5.34, 40.8], [3.61, 2.99, 39.94], [1.23, 5.09, 39.2], [3.56, 2.75, 38.35], [4.13, 6.6, 38.19], [2.07, 8.19, 37.98], [0.31, 5.33, 37.9], [2.07, 2.47, 37.82], [4.13, 4.05, 37.61], [3.56, 7.91, 37.45], [1.23, 5.56, 36.59], [3.61, 7.66, 35.85], [1.2, 5.31, 34.99], [4.21, 2.44, 34.63], [2.11, 4.03, 34.57], [2.63, 7.94, 34.61], [4.48, 5.04, 34.43], [1.76, 6.63, 34.26], [3.59, 3.77, 33.97], [3.46, 8.32, 33.29], [3.57, 3.61, 32.35], [3.57, 7.88, 31.76], [1.62, 4.95, 31.32], [4.53, 6.6, 31.72], [2.61, 3.71, 31.06], [2.15, 7.56, 30.99], [1.8, 2.27, 30.89], [1.02, 6.33, 30.7], [3.19, 3.78, 29.56]], "largest_force_eV_per_A": 0.076}, "notes_on_the_results": {"warnings": ["r²SCAN all but closes Mg₂Sn's gap, so its edges are less sure.", "Alone, the slab of SiO₂ has states deep in its gap, as a face that isn't fully reconstructed does. Its bare levels, the dipole and the work may therefore be far from a real surface's, and so may the line-up where the crystals hardly bond.", "Alone, the slab of SiO₂ has rearranged, moving an atom of O by 1.9 Å. Its bare levels are that slab's, and the work is measured against it."]}, "run_times": ["structure search with the learned potential PET-MAD and D3 (168 atoms): 377 s on 16 vCPUs (Intel Xeon).", "r²SCAN+rVV10 potentials and edges of a bulk crystal in our DFT code, 2 runs (3 to 9 atoms): 4 to 8 s each on 16 vCPUs (AMD EPYC).", "HSE06 band edges of a bulk crystal in our DFT code, 2 runs (3 to 9 atoms): 6 to 16 s each on 16 vCPUs (AMD EPYC).", "r²SCAN+rVV10 relaxation of a slab in our DFT code, 3 runs (60 to 168 atoms): 68 to 725 s each on 16 vCPUs (AMD EPYC).", "r²SCAN+rVV10 single point of a slab in our DFT code, 3 runs (60 to 168 atoms): 57 to 207 s each on 16 vCPUs (AMD EPYC, Intel Xeon)."]}